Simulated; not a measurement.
{"property": "segregation of a dopant, solute or vacancy to a planar fault", "host": "Ag", "host_structure": "fcc", "fault": "top of the slip by 1/6[1 1 -2] on (1 1 1)", "guest": "Ni on a site of Ag", "series": ["Guests on sites of Ag at the top of the slip by 1/6[1 1 -2] on (1 1 1) in fcc Ag"], "definition": "A segregation energy is that of the cell with the guest at a site, less that with it at the reference, 10.7 Å from the fault's middle. A negative one means that the fault binds the guest. The crystal has slipped by 0.52 of the vector, where its energy is highest, so a negative one lowers the barrier to slip.", "method": "r²SCAN, with plane waves and PAW, in a fixed periodic cell of 108 sites, in which the faults lie 21 Å apart and the guest 10.1 Å from its images. The learned potential PET-MAD, which knows no charge, relaxed 15 starts, with the guest or its neighbours pushed off each site. r²SCAN relaxed every atom, from each ideal site, keeping each start's symmetry, with each atomic plane's centre held sideways. The plane waves faded out smoothly about a cutoff of 480 eV, with Gaussian smearing of 0.2 eV, and energies are taken to zero width. It was relaxed on 4×4×1 k-points, and its energy is on 6×6×2. The DFT code's search for lower electronic states ran on each final structure, on the coarser mesh, and included magnetic ones. PBEsol and RPBE repeated the main sites as single points on r²SCAN's structures, at 360 and 360 eV. The structures were scaled by 0.988 for PBEsol and 1.026 for RPBE, which brings the pure host to that functional's own volume. There is no spin–orbit coupling, and no vibration or temperature. Neighbours are listed out to 3.54 Å, or to 1.22 times the nearest one's distance if that is more.", "known_errors": "These segregation energies haven't been checked against measurements. Wider or longer cells, or denser k-meshes, moved the energies of ten substitutional solutes in nonmagnetic elemental metals by 0.005 eV (5%) on average, and at most by 0.02. Larger cells weren't tried in compounds. A search with three times the starts and no symmetry changed one of 13 cases drawn at random, none of them an interstitial, by over 0.01 eV. That was Ni in TiN, by 0.06, which can leave its site in several directions. A metal's expansion is an estimate, corrected by the finer mesh's stress and a guessed stiffness, and can differ by 0.05 Å from its relaxed structure's.", "segregation_energy_on_the_site_nearest_the_fault's_middle_eV": {"r2SCAN": 0.032, "PBEsol": 0.04, "RPBE": 0.025}, "agreement": "The methods agree on the sign. They span 0.015, or 46% of their mean size.", "lowest_site_near_the_fault": {"height_ang": -5.96, "segregation_energy_eV": {"r2SCAN": 0.0, "PBEsol": 0.0, "RPBE": -0.001}}, "sites": [{"height_ang": -1.22, "segregation_energy_eV": {"r2SCAN": 0.032, "PBEsol": 0.04, "RPBE": 0.025}, "r2SCAN": {"without_the_guest": {"neighbours_ang": "2 Ag at 2.839, 9 Ag at 2.904, 1 Ag at 3.479, 1 Ag at 3.527", "bader_charge_e": 0.0}, "neighbours_ang": "2 Ag at 2.762, 3 Ag at 2.804, 2 Ag at 2.818, 2 Ag at 2.826, 2 Ag at 2.872", "move_off_the_site_ang": 0.06, "bader_charge_e": 0.05, "segregation_on_the_coarser_mesh_eV": 0.03}}, {"height_ang": -3.59, "segregation_energy_eV": {"r2SCAN": 0.005, "PBEsol": 0.008, "RPBE": 0.003}, "r2SCAN": {"without_the_guest": {"neighbours_ang": "12 Ag at 2.903", "bader_charge_e": 0.0}, "neighbours_ang": "3 Ag at 2.835, 3 Ag at 2.839, 6 Ag at 2.846", "move_off_the_site_ang": 0.0, "bader_charge_e": 0.06, "segregation_on_the_coarser_mesh_eV": 0.009}}, {"height_ang": -5.96, "segregation_energy_eV": {"r2SCAN": 0.0, "PBEsol": 0.0, "RPBE": -0.001}, "r2SCAN": {"without_the_guest": {"neighbours_ang": "12 Ag at 2.903", "bader_charge_e": 0.0}, "neighbours_ang": "6 Ag at 2.837, 6 Ag at 2.847", "move_off_the_site_ang": 0.0, "bader_charge_e": 0.06, "segregation_on_the_coarser_mesh_eV": 0.003}}, {"height_ang": -8.33, "segregation_energy_eV": {"r2SCAN": 0.0}, "r2SCAN": {"without_the_guest": {"neighbours_ang": "12 Ag at 2.903", "bader_charge_e": 0.0}, "neighbours_ang": "6 Ag at 2.838, 6 Ag at 2.846", "move_off_the_site_ang": 0.0, "bader_charge_e": 0.06, "segregation_on_the_coarser_mesh_eV": 0.0}}, {"height_ang": -10.7, "role": "the reference", "stands_at_eV": 0.0, "r2SCAN": {"without_the_guest": {"neighbours_ang": "12 Ag at 2.903", "bader_charge_e": 0.0}, "neighbours_ang": "6 Ag at 2.837, 6 Ag at 2.847", "move_off_the_site_ang": 0.0, "bader_charge_e": 0.06}}], "change_in_the_fault's_energy_for_each_percent_of_those_sites_mJ_per_m2": {"about": "It's an estimate for dilute guests spread at random, with no segregation. One part sums the energies on the 6 atomic planes of Ag nearest the fault, and is uncertain by about 0.7, from the reference alone. The other is from the fault's own stress, as each per cent changes the lattice by −0.137%, taken as alike along all axes.", "r2SCAN": 0.6, "its_parts": {"from_the_sites": 1.6, "from_the_lattice": -1.0}}, "relaxation_volume_at_the_reference_from_the_cell's_pressure_r2SCAN_ang3": -7.1, "clean_fault_r2SCAN": {"energy_mJ_per_m2": 103, "expansion_along_the_normal_ang": 0.07, "volume_for_each_site_ang3": 17.36}, "perfect_crystal_r2SCAN": {"space_group": "Fm-3m (225)", "unstrained_cell_to_which_the_indices_refer": {"a_ang": 4.105, "b_ang": 4.105, "c_ang": 4.105, "alpha": 90.0, "beta": 90.0, "gamma": 90.0}, "bulk_modulus_at_fixed_shape_and_sites_GPa": 103}, "structures_r2SCAN": {"about": "The atoms are those nearest the guest, in Å from it, with z along the fault's normal.", "cell_ang": [[8.708, -5.028, 0.0], [0.0, 10.055, 0.0], [0.755, 0.436, 21.407]], "at_a_height_of_-1.22_ang": ["Ni 0.000 0.000 0.000", "Ag 0.726 -1.204 2.377", "Ag -0.680 1.231 2.377", "Ag -1.427 -0.824 -2.265", "Ag 1.420 -0.824 -2.275", "Ag -0.004 1.642 -2.275", "Ag 1.399 2.445 0.071", "Ag 2.817 -0.011 0.071", "Ag -1.404 -2.452 0.070", "Ag -2.826 0.010 0.070", "Ag 1.427 -2.492 0.026", "Ag -1.444 2.482 0.026", "Ag -2.168 -1.252 2.507", "Ag 2.215 1.279 2.506", "Ag 2.909 1.679 -2.302", "Ag -0.008 -3.369 -2.320", "Ag -2.921 1.677 -2.320", "Ag -0.704 -3.756 2.488", "Ag -3.605 1.268 2.488", "Ag 3.654 -1.244 2.488", "Ag 0.750 3.786 2.488", "Ag -0.694 -0.400 4.828", "Ag 1.448 0.836 -4.667", "Ag -0.005 -1.678 -4.670", "Ag -1.455 0.834 -4.670", "Ag -4.345 -0.835 -2.296", "Ag -2.896 -3.345 -2.296", "Ag 2.194 -3.741 2.471", "Ag -2.143 3.771 2.471", "Ag 2.889 -3.356 -2.313"], "at_the_reference": ["Ni 0.000 0.000 0.000", "Ag 0.000 -1.641 2.315", "Ag 1.421 -0.820 -2.315", "Ag -1.421 0.820 2.315", "Ag 0.000 1.641 -2.315", "Ag 1.420 0.820 2.316", "Ag -1.420 -0.820 -2.316", "Ag 1.423 -2.465 0.000", "Ag -1.423 2.465 0.000", "Ag 1.424 2.465 0.000", "Ag 2.847 0.000 0.000", "Ag -1.424 -2.465 0.000", "Ag -2.847 0.000 0.000", "Ag 2.911 1.681 -2.367", "Ag -2.911 -1.681 2.367", "Ag 0.000 -3.362 -2.367", "Ag 2.912 -1.681 2.367", "Ag -2.912 1.681 -2.367", "Ag 0.000 3.362 2.367", "Ag 1.450 0.837 -4.720", "Ag -1.450 -0.837 4.720", "Ag 1.450 -0.837 4.720", "Ag 0.000 -1.674 -4.720", "Ag 0.000 1.674 4.720", "Ag -1.450 0.837 -4.720", "Ag 1.452 -4.178 2.359", "Ag 2.892 -3.347 -2.359", "Ag -2.892 3.347 2.359", "Ag -1.452 4.178 -2.359", "Ag 2.892 3.347 2.359"]}, "run_times": ["r²SCAN relaxation of the perfect crystal, in the DFT code (1 atoms): 11 s on 8 vCPUs (AMD EPYC).", "r²SCAN single points of the perfect crystal, in the DFT code (9 atoms): 43 s on 8 vCPUs (AMD EPYC).", "r²SCAN relaxations and single points along a slip, in the DFT code, 2 runs (9 atoms): 97 to 761 s each on 16 vCPUs (AMD EPYC).", "a search of a guest's sites and forms on the learned potential PET-MAD (108 atoms): 29 s on 16 vCPUs (Intel Xeon).", "r²SCAN runs of the wide cell without a guest, in the DFT code, 2 runs (108 atoms): 91 to 490 s each on 16 vCPUs (AMD EPYC, AMD EPYC 9755).", "r²SCAN relaxation and single point of a guest at one site, in the DFT code, 5 runs (108 atoms): 945 to 3,954 s each on 16 vCPUs (AMD EPYC, AMD EPYC 9755, Intel Xeon).", "PBEsol search for the perfect crystal's volume, in the DFT code (1 atoms): 5 s on 8 vCPUs (AMD EPYC).", "PBEsol single points on r²SCAN's structures, in the DFT code, 4 runs (108 atoms): 519 to 723 s each on 16 vCPUs (AMD EPYC, Intel Xeon, Intel Xeon 6975P-C).", "RPBE search for the perfect crystal's volume, in the DFT code (1 atoms): 6 s on 8 vCPUs (AMD EPYC).", "RPBE single points on r²SCAN's structures, in the DFT code, 4 runs (108 atoms): 509 to 1,409 s each on 16 vCPUs (AMD EPYC, Intel Xeon)."]}